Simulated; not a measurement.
{"series": "The cleavage of baddeleyite HfO2", "what_changes": "the plane", "about": "These values are gathered from the members' own records, and the series may have further members that aren't given here. A pair of members is compared in the methods that have both. The methods disagree on it if two put it in opposite orders, each by more than any stated margin, and it's otherwise too close to tell if one is within that margin. Signs are counted likewise. A percentage is null where the mean size is within the margin. Agreement between methods doesn't show that they're right.", "quantities": [{"quantity": "the lowest relaxed work of separation, in J/m²", "methods_and_checks": ["The work of separation is the energy to part the crystal at a cut, per unit area, and so is the sum of the two new faces' energies. The rigid one moves the two sides apart with no atom relaxed, and the traction is its slope with the opening. r²SCAN relaxed a member in VASP 6.6.1 (a patched build), and any other functional is a single point on its structures, strained to its own lattice but for HSE06 and r²SCAN+rVV10. On the cases calculated so far, the main method missed its check against published measurements, most of them taken from abstracts or at second hand: Griffith's toughness was off by 31% (0.18 MPa√m) at the median of 37 measured planes of brittle crystals, and too low in 25, and the order was right in 92% of the pairs whose measurements differ by over 30%. The plane of lowest toughness was one that is seen to cleave most readily in 36 of 47 crystals."], "members": [{"member": "(0 0 1)", "r2SCAN": 3.38, "PBEsol": 3.2, "r2SCAN+rVV10": 3.9, "HSE06": 3.03}, {"member": "(0 1 0)", "note": "The clean slab's relaxation reaches its held middle, whose bonds changed by up to 3.7% and whose forces reach 1.4 eV/Å. So a thicker slab may give a lower work. Atoms over 2 Å below the clean slab's faces moved by up to 1.3 Å, which in a metastable crystal may begin another phase. Part of the gain would then be the crystal's, and grow with the slab's thickness.", "r2SCAN": 3.33, "PBEsol": 3.11, "r2SCAN+rVV10": 3.78, "HSE06": 3.09}, {"member": "(1 0 0)", "r2SCAN": 3.91, "PBEsol": 3.62, "r2SCAN+rVV10": 4.38, "HSE06": 3.63}, {"member": "(1 0 1)", "note": "No wider cell was searched.", "r2SCAN": 3.73, "PBEsol": 3.52, "r2SCAN+rVV10": 4.23, "HSE06": 3.4}, {"member": "(-1 1 1)", "note": "No wider cell was searched.", "r2SCAN": 2.56, "PBEsol": 2.36, "r2SCAN+rVV10": 3.03, "HSE06": 2.3}, {"member": "(1 1 1)", "note": "No wider cell was searched. One of the structures that were tried didn't converge, or ran out of time, so a lower one may have been missed.", "r2SCAN": 2.99, "PBEsol": 2.81, "r2SCAN+rVV10": 3.47, "HSE06": 2.72}, {"member": "(-2 0 1)", "note": "No wider cell was searched.", "r2SCAN": 3.69, "PBEsol": 3.43, "r2SCAN+rVV10": 4.18, "HSE06": 3.37}], "agreement": {"margin": 0.03, "all methods": {"on_each_member's_sign": {"agree": 7, "disagree": 0}, "on_each_pair's_order": {"agree": 19, "disagree": 1, "too_close_to_tell": 1}}, "PBEsol against r2SCAN": {"on_each_member's_sign": {"agree": 7, "disagree": 0}, "on_each_pair's_order": {"agree": 21, "disagree": 0}, "mean_difference": -0.22, "mean_absolute_difference_as_percent_of_the_mean_size": 6.5, "mean_absolute_difference_in_changes_between_members_as_percent_of_their_mean_size": 8.7}, "r2SCAN+rVV10 against r2SCAN": {"on_each_member's_sign": {"agree": 7, "disagree": 0}, "on_each_pair's_order": {"agree": 21, "disagree": 0}, "mean_difference": 0.483, "mean_absolute_difference_as_percent_of_the_mean_size": 14.3, "mean_absolute_difference_in_changes_between_members_as_percent_of_their_mean_size": 4.9}, "HSE06 against r2SCAN": {"on_each_member's_sign": {"agree": 7, "disagree": 0}, "on_each_pair's_order": {"agree": 19, "disagree": 1, "too_close_to_tell": 1}, "mean_difference": -0.293, "mean_absolute_difference_as_percent_of_the_mean_size": 8.7, "mean_absolute_difference_in_changes_between_members_as_percent_of_their_mean_size": 8.8}}}, {"quantity": "the rigid work of separation, in J/m²", "methods_and_checks": ["The work of separation is the energy to part the crystal at a cut, per unit area, and so is the sum of the two new faces' energies. The rigid one moves the two sides apart with no atom relaxed, and the traction is its slope with the opening. r²SCAN relaxed a member in VASP 6.6.1 (a patched build), and any other functional is a single point on its structures, strained to its own lattice but for HSE06 and r²SCAN+rVV10. On the cases calculated so far, the main method missed its check against published measurements, most of them taken from abstracts or at second hand: Griffith's toughness was off by 31% (0.18 MPa√m) at the median of 37 measured planes of brittle crystals, and too low in 25, and the order was right in 92% of the pairs whose measurements differ by over 30%. The plane of lowest toughness was one that is seen to cleave most readily in 36 of 47 crystals."], "members": [{"member": "(0 0 1)", "r2SCAN": 4.97, "PBEsol": 4.7, "r2SCAN+rVV10": 5.45}, {"member": "(0 1 0)", "note": "The clean slab's relaxation reaches its held middle, whose bonds changed by up to 3.7% and whose forces reach 1.4 eV/Å. So a thicker slab may give a lower work. Atoms over 2 Å below the clean slab's faces moved by up to 1.3 Å, which in a metastable crystal may begin another phase. Part of the gain would then be the crystal's, and grow with the slab's thickness.", "r2SCAN": 6.36, "PBEsol": 5.97, "r2SCAN+rVV10": 6.85}, {"member": "(1 0 0)", "r2SCAN": 4.97, "PBEsol": 4.65, "r2SCAN+rVV10": 5.44}, {"member": "(1 0 1)", "note": "No wider cell was searched.", "r2SCAN": 5.52, "PBEsol": 5.19, "r2SCAN+rVV10": 5.99}, {"member": "(-1 1 1)", "note": "No wider cell was searched.", "r2SCAN": 3.44, "PBEsol": 3.2, "r2SCAN+rVV10": 3.9}, {"member": "(1 1 1)", "note": "No wider cell was searched. One of the structures that were tried didn't converge, or ran out of time, so a lower one may have been missed.", "r2SCAN": 3.66, "PBEsol": 3.44, "r2SCAN+rVV10": 4.13}, {"member": "(-2 0 1)", "note": "No wider cell was searched.", "r2SCAN": 5.9, "PBEsol": 5.5, "r2SCAN+rVV10": 6.38}], "agreement": {"margin": 0.03, "all methods": {"on_each_member's_sign": {"agree": 7, "disagree": 0}, "on_each_pair's_order": {"agree": 20, "disagree": 0, "too_close_to_tell": 1}}, "PBEsol against r2SCAN": {"on_each_member's_sign": {"agree": 7, "disagree": 0}, "on_each_pair's_order": {"agree": 20, "disagree": 0, "too_close_to_tell": 1}, "mean_difference": -0.31, "mean_absolute_difference_as_percent_of_the_mean_size": 6.2, "mean_absolute_difference_in_changes_between_members_as_percent_of_their_mean_size": 6.5}, "r2SCAN+rVV10 against r2SCAN": {"on_each_member's_sign": {"agree": 7, "disagree": 0}, "on_each_pair's_order": {"agree": 20, "disagree": 0, "too_close_to_tell": 1}, "mean_difference": 0.474, "mean_absolute_difference_as_percent_of_the_mean_size": 9.5, "mean_absolute_difference_in_changes_between_members_as_percent_of_their_mean_size": 0.9}}}, {"quantity": "the peak of the rigid traction, in GPa", "methods_and_checks": ["The work of separation is the energy to part the crystal at a cut, per unit area, and so is the sum of the two new faces' energies. The rigid one moves the two sides apart with no atom relaxed, and the traction is its slope with the opening. r²SCAN relaxed a member in VASP 6.6.1 (a patched build), and any other functional is a single point on its structures, strained to its own lattice but for HSE06 and r²SCAN+rVV10. On the cases calculated so far, the main method missed its check against published measurements, most of them taken from abstracts or at second hand: Griffith's toughness was off by 31% (0.18 MPa√m) at the median of 37 measured planes of brittle crystals, and too low in 25, and the order was right in 92% of the pairs whose measurements differ by over 30%. The plane of lowest toughness was one that is seen to cleave most readily in 36 of 47 crystals."], "members": [{"member": "(0 0 1)", "r2SCAN": 38.2, "PBEsol": 36.9, "r2SCAN+rVV10": 39.8}, {"member": "(0 1 0)", "note": "The clean slab's relaxation reaches its held middle, whose bonds changed by up to 3.7% and whose forces reach 1.4 eV/Å. So a thicker slab may give a lower work. Atoms over 2 Å below the clean slab's faces moved by up to 1.3 Å, which in a metastable crystal may begin another phase. Part of the gain would then be the crystal's, and grow with the slab's thickness.", "r2SCAN": 47.0, "PBEsol": 45.0, "r2SCAN+rVV10": 48.5}, {"member": "(1 0 0)", "r2SCAN": 40.7, "PBEsol": 39.0, "r2SCAN+rVV10": 42.2}, {"member": "(1 0 1)", "note": "No wider cell was searched.", "r2SCAN": 38.4, "PBEsol": 36.9, "r2SCAN+rVV10": 39.9}, {"member": "(-1 1 1)", "note": "No wider cell was searched.", "r2SCAN": 28.6, "PBEsol": 27.5, "r2SCAN+rVV10": 30.2}, {"member": "(1 1 1)", "note": "No wider cell was searched. One of the structures that were tried didn't converge, or ran out of time, so a lower one may have been missed.", "r2SCAN": 31.3, "PBEsol": 30.3, "r2SCAN+rVV10": 32.9}, {"member": "(-2 0 1)", "note": "No wider cell was searched.", "r2SCAN": 39.5, "PBEsol": 37.7, "r2SCAN+rVV10": 41.1}], "agreement": {"margin": 0.3, "all methods": {"on_each_member's_sign": {"agree": 7, "disagree": 0}, "on_each_pair's_order": {"agree": 20, "disagree": 0, "too_close_to_tell": 1}}, "PBEsol against r2SCAN": {"on_each_member's_sign": {"agree": 7, "disagree": 0}, "on_each_pair's_order": {"agree": 20, "disagree": 0, "too_close_to_tell": 1}, "mean_difference": -1.49, "mean_absolute_difference_as_percent_of_the_mean_size": 3.9, "mean_absolute_difference_in_changes_between_members_as_percent_of_their_mean_size": 6.4}, "r2SCAN+rVV10 against r2SCAN": {"on_each_member's_sign": {"agree": 7, "disagree": 0}, "on_each_pair's_order": {"agree": 20, "disagree": 0, "too_close_to_tell": 1}, "mean_difference": 1.56, "mean_absolute_difference_as_percent_of_the_mean_size": 4.1, "mean_absolute_difference_in_changes_between_members_as_percent_of_their_mean_size": 0.8}}}, {"quantity": "Griffith's toughness at its least, in MPa√m", "methods_and_checks": ["The work of separation is the energy to part the crystal at a cut, per unit area, and so is the sum of the two new faces' energies. The rigid one moves the two sides apart with no atom relaxed, and the traction is its slope with the opening. r²SCAN relaxed a member in VASP 6.6.1 (a patched build), and any other functional is a single point on its structures, strained to its own lattice but for HSE06 and r²SCAN+rVV10. On the cases calculated so far, the main method missed its check against published measurements, most of them taken from abstracts or at second hand: Griffith's toughness was off by 31% (0.18 MPa√m) at the median of 37 measured planes of brittle crystals, and too low in 25, and the order was right in 92% of the pairs whose measurements differ by over 30%. The plane of lowest toughness was one that is seen to cleave most readily in 36 of 47 crystals."], "members": [{"member": "(0 0 1)", "r2SCAN": 0.92}, {"member": "(0 1 0)", "note": "The clean slab's relaxation reaches its held middle, whose bonds changed by up to 3.7% and whose forces reach 1.4 eV/Å. So a thicker slab may give a lower work. Atoms over 2 Å below the clean slab's faces moved by up to 1.3 Å, which in a metastable crystal may begin another phase. Part of the gain would then be the crystal's, and grow with the slab's thickness.", "r2SCAN": 1.02}, {"member": "(1 0 0)", "r2SCAN": 1.07}, {"member": "(1 0 1)", "note": "No wider cell was searched.", "r2SCAN": 1.05}, {"member": "(-1 1 1)", "note": "No wider cell was searched.", "r2SCAN": 0.83}, {"member": "(1 1 1)", "note": "No wider cell was searched. One of the structures that were tried didn't converge, or ran out of time, so a lower one may have been missed.", "r2SCAN": 0.95}, {"member": "(-2 0 1)", "note": "No wider cell was searched.", "r2SCAN": 0.99}]}]}